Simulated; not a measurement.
{"property": "local vibrational modes of a defect", "host": "monoclinic ZrO₂", "formula": "ZrO2", "defect": "an interstitial F", "symbol": "F_i", "charge": "-1", "space_group_of_the_host": "P2_1/c", "series": ["Local modes of an interstitial atom in monoclinic ZrO₂", "Local modes of F_i in monoclinic ZrO₂, by charge", "Local modes of F_i(-1) across hosts"], "method": "Every value is calculated by DFT, and not measured, in the plane-wave PAW program VASP 6.6.1, and is in the meta-GGA r²SCAN unless it's under another method's name. The cell has 144 sites, on the lattice of r²SCAN in our DFT code, with one mean-value k-point, a cutoff of 500 eV and the PAW files F_GW_new, O_GW_new and Zr_sv_GW. Its charge has a uniform background, and its forces no correction for that. Each run began with a rough one in PBEsol, from neutral atoms, whose mismatch in charge can set off a BRMIX warning there. The form and spin that it starts from were the lowest at this charge in HSE06, in a search of many sites, shapes and spins in our DFT code, on an earlier build, in which this charge is stable for some Fermi levels. That leaves out states whose carrier spreads into the host's bands. Such a search misses a lower form in about 4% of cases. r²SCAN relaxed that start, and moved the light atom (F#1) by ±0.02 Å along three axes. The other force constants began as the perfect supercell's in r²SCAN, with guessed springs for new bonds. Those that a local mode needs were then calculated, by further moves along it, until at least 95% of it lay along calculated moves. That analysis is by our own code. To compare methods, r²SCAN, the screened hybrid HSE06 and the GGAs PBEsol and RPBE were each set to relax the defect in a cell of 72 sites with one k-point, and to move one light atom there along its stiffest axis. All keep that one lattice. Each method's own would change its values. There is no dispersion term, spin–orbit coupling, temperature or zero-point expansion of the lattice.", "lab_check": "For modes of heavier atoms, r²SCAN passed a check against 45 measured lines in semiconductors, with none in an oxide. It found no mode for one. Its harmonic values of the rest were 2.0% off on average and 9% at worst, and its changes between defects in one host were 8% off, with the right sign in 269 of the 270 that were over 3%. HSE06 was about 2% off, and PBEsol and RPBE 3 to 4% too low. Over both H and heavier atoms, 45 isotope shifts were 4.6% off. Most of the measured lines were read in abstracts, reviews and tables, and no mode in a gap of the host's bands was among them.", "known_error": "Most defects' modes in such crystals differ by under 3% between this cell and a smaller one. But among those for which the smaller was given up, as here, they differed by up to 15%, and no cell larger than this one was tried. Harder PAW files at 950 eV changed 115 defects' modes by 0.5% on average and 7% at most. Moving every atom changed three defects' by at most 0.2%. A mode near a band's edge can count as local in one cell and not in another, and one can be missed if it's weakly localised, above all in a gap, or if it lies mostly on a displaced neighbour. Under 1,000 cm⁻¹ HSE06's values, which come from its forces, are now and then rough. ", "definitions": "A local mode here lies outside the perfect crystal's phonon bands (over 1% above their top, or in a gap and 2.5% clear of them), and has at least 30% of its kinetic energy on the light atoms and their neighbours. The defect's other atoms may have modes of their own, which are given apart, and only where they were calculated and lie over 2% above the bands. The point group is that of the atoms within about 3 Å of the defect, to 0.05 Å. Modes that it makes degenerate are given as one, at their mean, since the cell's shape and its k-points can split them, and can lower the point group too. Wavenumbers are harmonic unless they're called anharmonic, and are for each element's commonest isotope. Whether a mode shows in infrared absorption or Raman scattering isn't calculated. A light atom's force constants and own wavenumbers are with every other atom held, along its three principal axes, and aren't lines of a spectrum. Its quartiles are those of the wavenumbers among which its kinetic energy along that axis is shared once all atoms move. Inside the host's bands these are rough, since they rest mostly on the perfect crystal's force constants, and are no sharp lines. A small v is a vacancy.", "notes": ["A smaller cell, of 72 sites, was tried first and given up. A light atom's bond came out 1.5% off the search's.", "PBEsol has no values, as by our test it relaxed to another structure, or put the unpaired electrons elsewhere."], "structure_in_r²SCAN": {"shape": "One F lies between the sites, with 3 Zr at 2.18 to 2.44 Å and 6 O at 2.28 to 2.61 Å.", "point_group": "C1", "atoms_Å": {"F#1": "0.000 0.000 0.000", "Zr#2": "1.016 -0.031 -1.924", "O#3": "-0.824 -1.140 1.789", "Zr#4": "0.561 -2.143 0.622", "O#5": "0.011 -1.823 -1.490", "O#6": "1.816 1.509 -0.583", "Zr#7": "-2.147 0.353 1.098", "O#8": "-1.210 2.087 0.452", "O#9": "2.263 -1.106 -0.333", "O#10": "-0.687 1.083 -2.269"}, "largest_force_left_eV/Å": 0.005}, "electrons_in_r²SCAN": {"net_spin_μB": 0, "least_gap_within_one_spin_at_the_k_point_eV": 4.16, "energies_of_other_net_spins_above_it_unrelaxed_with_72_sites_and_one_k_point_eV": {"2 μB": 4.34}}, "top_of_the_host's_phonon_bands_in_r²SCAN": "806 cm⁻¹, from the force constants of a perfect cell of 144 sites. Those lack the long-range field of the longest longitudinal optical waves, which may lie higher, or in a gap. Without that field a gap among the optical bands can also close, and a mode in it then isn't listed.", "local_modes": "In r²SCAN none was found about F#1, whose motion is shared among the host's own modes, or only weakly localised.", "light_atoms_in_r²SCAN": [{"atom": "F#1", "neighbours_Å": {"Zr#2": 2.176, "O#3": 2.276, "Zr#4": 2.301, "O#5": 2.355, "O#6": 2.432, "Zr#7": 2.438, "O#8": 2.454, "O#9": 2.541, "O#10": 2.606}, "principal_axes": [{"axis": "0.47 0.16 -0.87", "force_constant_eV/Å²": 13.9, "own_wavenumber_cm⁻¹": 447, "quartiles_cm⁻¹": [260, 430, 560]}, {"axis": "0.09 -0.99 -0.13", "force_constant_eV/Å²": 10.4, "own_wavenumber_cm⁻¹": 386, "quartiles_cm⁻¹": [230, 360, 470]}, {"axis": "0.88 0.01 0.48", "force_constant_eV/Å²": 3.93, "own_wavenumber_cm⁻¹": 237, "quartiles_cm⁻¹": [140, 160, 210]}]}], "own_wavenumber_of_F#1_along_its_stiffest_axis": {"by_method_with_72_sites_and_one_k_point_cm⁻¹": {"r²SCAN": 447, "HSE06": 452, "RPBE": 436}, "methods'_range_as_%_of_their_mean": 3.6}, "bonds_by_method_with_72_sites_and_one_k_point_Å": {"F#1–Zr#2": {"r²SCAN": 2.172, "HSE06": 2.148, "RPBE": 2.185}}, "host_crystal": {"primitive_cell_Å": ["5.1534 0.0000 -0.0098", "0.0000 5.2249 0.0000", "-0.8617 0.0000 5.2606"], "supercell_matrices": {"144 sites": [[-1, -2, -1], [1, -2, 1], [-2, 1, 1]], "72 sites": [[-1, 1, 1], [-1, -1, 1], [1, 0, 2]]}}, "run_times": ["r²SCAN relaxation, force constants and local modes, in VASP, in the small cell (73 atoms): 1,621 s on 16 vCPUs (AMD EPYC).", "r²SCAN relaxation, force constants and local modes, in VASP, in the main cell (145 atoms): 4,827 s on 16 vCPUs (AMD EPYC).", "r²SCAN relaxation and displacements, in VASP, in the small cell (73 atoms): 1,876 s on 16 vCPUs (Intel Xeon).", "HSE06 relaxation and displacements, in VASP, in the small cell (73 atoms): 3,577 s on 32 vCPUs (AMD EPYC).", "PBEsol relaxation and displacements, in VASP, in the small cell (73 atoms): 415 s on 16 vCPUs (Intel Xeon).", "RPBE relaxation and displacements, in VASP, in the small cell (73 atoms): 434 s on 16 vCPUs (AMD EPYC).", "r²SCAN single point at another spin, in VASP, in the small cell (73 atoms): 236 s on 16 vCPUs (AMD EPYC)."]}